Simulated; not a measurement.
{"formula": "La2V3Ge4", "space_group": "P2_1/c", "property": "Bader charges", "method": {"name": "r²SCAN, with Bader's analysis of the density", "program": "our DFT code", "known_error": "In our tests on over 100 crystals, our DFT code's and VASP's mean charges of an element differed by 0.01 e in the median, and by about 0.3 e at most, in perchlorates, where our DFT code's match a calculation with all the electrons."}, "notes": ["A Bader charge is not an oxidation state: in a salt it's usually smaller, and in an alloy it also counts how the atoms share the space.", "Our own script averages the atoms' charges, and gives any maximum of the density on a bond between two like atoms of a non-metal or metalloid to those atoms.", "Electrons between the atoms, as in an electride, count as an atom's unless the density has a maximum there.", "The remaining notes are on the crystal's structure and ground state.", "r²SCAN can give a metal moments that are too large, or that the real one lacks, and can choose the wrong order.", "r²SCAN's large moments on V made several metals' volumes over 5% too large in our tests."], "values": {"mean_charges_e": {"La": 1.33, "V": 0.85, "Ge": -1.31}, "mean_basin_volumes_Å3": {"La": 21.2, "V": 13.4, "Ge": 23.6}}, "structure": {"cell": {"a": 7.257, "b": 7.231, "c": 7.165, "beta": 109.61}, "sites": [["La", "4e", 0.3145, 0.1673, 0.4441], ["V", "2a", 0, 0, 0], ["V", "4e", 0.2384, 0.6544, 0.2444], ["Ge", "4e", -0.0088, 0.1405, 0.6325], ["Ge", "4e", 0.3969, 0.5559, 0.6241]], "relaxed_in": "r²SCAN", "starting_structure": "a guess, made by putting other elements into a known structure and scaling its cell"}, "ground_state": {"method": "r²SCAN", "program": "our DFT code", "energy_above_hull_meV_per_atom": 104, "magnetic_order": "antiferromagnetic"}, "run_times": {"this_property": ["Our DFT code, r²SCAN single point with Bader charges (36 atoms, 140 k-points, spin-polarised): 3.7 min on 16 vCPUs (Intel Xeon)."]}}